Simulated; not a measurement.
{"property": "how strain changes a point defect's energies", "host": "silicon", "formula": "Si", "defect": "S on a site of Si paired with Sn on a site of Si", "symbol": "S_Si–Sn_Si", "method": "Plane-wave PAW DFT, in a supercell of 256 sites with one k-point away from Γ, Gaussian smearing of 0.01 eV and no symmetry, at 0 K and without vibrations, dispersion or spin–orbit coupling. Each charge starts from its own lowest site, structure and spin, which a search of many sites, rebonded shapes and random moves had found in r²SCAN and HSE06, without strain and with an older build. HSE06 relaxed the atoms to 0.005 eV/Å without strain, and to 0.01 at each strain of the series. DD-r²SCAN and r²SCAN each moved the atoms again, without strain. Each method has its own lattice and elastic constants, and its cutoff's middle is 390 eV in HSE06, 450 eV in DD-r²SCAN and 450 eV in r²SCAN. DD-r²SCAN is a dielectric-dependent global hybrid on r²SCAN, whose 8.5% of exact exchange is the inverse of r²SCAN's optical permittivity. G₀W₀ gives only the slope of the host's gap, on r²SCAN's orbitals and lattice and among 6×6×6 k-points, and warned that its gap or screening isn't converged. Each relaxed cell was searched for lower electronic states, with an open shell's net spin held. A strained one starts from the unstrained structure and magnetic order, so another form may come lower under strain. Dipoles come from the stress less the perfect supercell's, averaged over the defect's own symmetry. Charged formation energies have Kumagai and Oba's correction, with r²SCAN's static permittivity and its slope in the strain. Their dipoles take the band edge's own slope, in place of the program's estimated offset.", "known_error": "Against measurements, and as a share of their mean size, HSE06 missed the volumes of 12 dopants in Si, Ge, GaAs and diamond by 20% on average, the pressure shifts of 16 levels in Si, Ge, GaAs and InP by 19%, and the traceless dipoles of 6 defects in Si and diamond by 26%, with every clear sign right. Most of those levels' shifts are largely the band's own. No other host was checked, and so no oxide or nitride.", "definitions": "Strain and stress are positive in tension. The conventional cell's a lies along x and its b in the plane of x and y, and tensors are listed as xx, yy, zz, yz, xz and xy. The elastic dipole is minus the formation energy's slope in the strain, with the atoms' chemical potentials fixed. The relaxation volume is that energy's slope in the pressure, where 1 Å³ is 6.24 meV/GPa. It's the crystal's change of volume at a fixed number of sites. An atom's listed neighbours are only its nearest, and may leave out bonds that are over about a tenth longer. A charged defect's values depend on where its electrons go, and have the Fermi level tied to the valence band's top unless they name the conduction band. Where a strain splits either edge, dipoles and slopes take its mean, while the series takes the highest valence state and the lowest conduction one. Under biaxial strain the crystal is a film on the named plane with a free face, and under uniaxial stress a bar along the named direction with free sides, both by linear elasticity. Slopes are for the printed orientation under each equivalent plane or direction. The series takes at each sign the one that lowers the energy most, as if the defect could turn. Each charge is oriented and turned by itself, so the difference of two charges' printed slopes needn't be a level's.", "notes": [], "host_crystal": {"space_group": "Fd-3m", "a_b_c_Å": {"HSE06": [5.439, 5.439, 5.439], "DD-r²SCAN": [5.438, 5.438, 5.438], "r²SCAN": [5.444, 5.444, 5.444]}, "volume_per_atom_Å3": {"HSE06": 20.11, "DD-r²SCAN": 20.1, "r²SCAN": 20.17}, "bulk_modulus_GPa": {"HSE06": 98, "DD-r²SCAN": 99, "r²SCAN": 97}, "elastic_constants_in_HSE06_GPa": {"C11": 169, "C12": 63, "C44": 81}, "band_gap_eV": {"HSE06": 1.14, "DD-r²SCAN": 1.13, "r²SCAN": 0.77}, "gap_under_pressure_meV_per_GPa": {"HSE06": -17.8, "DD-r²SCAN": -17.0, "r²SCAN": -17.7, "G₀W₀": -15.4}, "dipole_to_add_per_unit_charge_for_the_conduction_band_in_HSE06_eV": [-1.7, -1.7, -1.7, 0.0, 0.0, 0.0]}, "states": [{"charge": 2, "net_spin_μB": 0, "structure_in_HSE06": {"point_group_within_0.04_Å": "3m", "in_words": "One Sn has 3 Si at 2.53 Å and 1 S at 2.69 Å, and lies 0.15 Å from a site of Si, which in the perfect crystal has 4 neighbours at a mean 2.35 Å. One S has 3 Si at 2.38 Å and 1 Sn at 2.69 Å, and lies 0.18 Å from a site of Si, which in the perfect crystal has 4 neighbours at a mean 2.35 Å.", "nearest_atoms_Å": ["S -0.78 0.78 0.78", "Sn 0.78 -0.78 -0.78", "Si 0.70 2.09 2.09", "Si -2.09 2.09 -0.70", "Si -2.09 -0.70 2.09", "Si -0.83 -2.16 -2.16", "Si 2.16 0.83 -2.16", "Si 2.16 -2.16 0.83"]}, "Bader_charges_and_volumes_in_HSE06": "Sn +0.34 e and 25.9 Å³; S -1.25 e and 26.2 Å³", "elastic_dipole_eV": {"HSE06": [6.9, 6.9, 6.9, -0.1, 0.1, 0.1], "DD-r²SCAN": [7.0, 7.0, 7.0, -0.1, 0.1, 0.1], "r²SCAN": [7.1, 7.1, 7.1, -0.2, 0.2, 0.2]}, "relaxation_volume_Å3": {"HSE06": 11.3, "DD-r²SCAN": 11.4, "r²SCAN": 11.8}, "relaxation_volume_with_the_Fermi_level_at_the_conduction_band_Å3": {"HSE06": 5.6, "DD-r²SCAN": 6.0, "r²SCAN": 6.1}, "slopes_of_the_formation_energy": {"meV_per_%_of_biaxial_strain": {"(0 0 1), (0 1 0), (1 0 0)": {"HSE06": -87, "DD-r²SCAN": -89, "r²SCAN": -90}}, "meV_per_%_of_strain_under_uniaxial_stress": {"[1 1 0], [1 0 1], [0 1 -1]": {"HSE06": -42, "DD-r²SCAN": -43, "r²SCAN": -44}, "[1 -1 0], [1 0 -1], [0 1 1]": {"HSE06": -40, "DD-r²SCAN": -40, "r²SCAN": -41}}}}, {"charge": 1, "net_spin_μB": 1, "structure_in_HSE06": {"point_group_within_0.04_Å": "3m", "in_words": "One S has 3 Si at 2.41 Å and 1 Sn at 2.66 Å, and lies 0.19 Å from a site of Si, which in the perfect crystal has 4 neighbours at a mean 2.35 Å. One Sn has 3 Si at 2.53 Å and 1 S at 2.66 Å, and lies on a site of Si, which in the perfect crystal has 4 neighbours at a mean 2.35 Å. The largest moments, in μB, are 0.10 on Si, 0.10 on Si and 0.10 on Si.", "nearest_atoms_Å": ["S -0.77 -0.77 0.77", "Sn 0.77 0.77 -0.77", "Si -2.09 0.75 2.09", "Si -2.09 -2.09 -0.75", "Si 0.75 -2.09 2.09", "Si -0.80 2.17 -2.17", "Si 2.17 2.17 0.81", "Si 2.17 -0.81 -2.17"]}, "Bader_charges_and_volumes_in_HSE06": "S -1.16 e and 25.9 Å³; Sn +0.33 e and 25.9 Å³", "elastic_dipole_eV": {"HSE06": [6.6, 6.6, 6.6, 0.8, 0.8, -0.8], "DD-r²SCAN": [6.8, 6.8, 6.8, 1.0, 1.0, -1.0], "r²SCAN": [6.8, 6.8, 6.8, 0.9, 0.9, -0.9]}, "relaxation_volume_Å3": {"HSE06": 10.8, "DD-r²SCAN": 11.0, "r²SCAN": 11.2}, "relaxation_volume_with_the_Fermi_level_at_the_conduction_band_Å3": {"HSE06": 7.9, "DD-r²SCAN": 8.3, "r²SCAN": 8.4}, "slopes_of_the_formation_energy": {"meV_per_%_of_biaxial_strain": {"(0 0 1), (0 1 0), (1 0 0)": {"HSE06": -83, "DD-r²SCAN": -86, "r²SCAN": -86}}, "meV_per_%_of_strain_under_uniaxial_stress": {"[1 1 0], [1 0 -1], [0 1 -1]": {"HSE06": -31, "DD-r²SCAN": -30, "r²SCAN": -30}, "[1 -1 0], [0 1 1], [1 0 1]": {"HSE06": -47, "DD-r²SCAN": -51, "r²SCAN": -50}}}}, {"charge": 0, "net_spin_μB": 0, "structure_in_HSE06": {"point_group_within_0.04_Å": "3m", "in_words": "One S has 3 Si at 2.43 Å and 1 Sn at 2.65 Å, and lies 0.20 Å from a site of Si, which in the perfect crystal has 4 neighbours at a mean 2.35 Å. One Sn has 3 Si at 2.52 Å and 1 S at 2.65 Å, and lies on a site of Si, which in the perfect crystal has 4 neighbours at a mean 2.35 Å.", "nearest_atoms_Å": ["S -0.77 -0.77 0.77", "Sn 0.77 0.77 -0.77", "Si -2.09 0.78 2.09", "Si -2.09 -2.09 -0.78", "Si 0.78 -2.09 2.09", "Si -0.79 2.17 -2.17", "Si 2.17 2.17 0.79", "Si 2.17 -0.79 -2.17"]}, "Bader_charges_and_volumes_in_HSE06": "S -1.08 e and 25.6 Å³; Sn +0.32 e and 25.9 Å³", "elastic_dipole_eV": {"HSE06": [5.8, 5.8, 5.8, 1.2, 1.2, -1.2], "DD-r²SCAN": [6.0, 6.0, 6.0, 1.3, 1.3, -1.3], "r²SCAN": [5.9, 5.9, 5.9, 1.3, 1.3, -1.3]}, "relaxation_volume_Å3": {"HSE06": 9.5, "DD-r²SCAN": 9.7, "r²SCAN": 9.8}, "slopes_of_the_formation_energy": {"meV_per_%_of_biaxial_strain": {"(0 0 1), (0 1 0), (1 0 0)": {"HSE06": -73, "DD-r²SCAN": -76, "r²SCAN": -75}}, "meV_per_%_of_strain_under_uniaxial_stress": {"[1 1 0], [1 0 -1], [0 1 -1]": {"HSE06": -21, "DD-r²SCAN": -21, "r²SCAN": -22}, "[1 -1 0], [0 1 1], [1 0 1]": {"HSE06": -47, "DD-r²SCAN": -50, "r²SCAN": -49}}}}], "levels": [{"transition": "(+2/+1)", "above_the_valence_band_eV": {"HSE06": 0.59, "DD-r²SCAN": 0.51, "r²SCAN": 0.28}, "growth_of_its_distance_from_the_valence_band_meV_per_GPa": {"HSE06": -3, "DD-r²SCAN": -2, "r²SCAN": -3}, "growth_of_its_distance_from_the_conduction_band_meV_per_GPa": {"HSE06": -14, "DD-r²SCAN": -15, "r²SCAN": -14}}, {"transition": "(+1/0)", "above_the_valence_band_eV": {"HSE06": 0.94, "DD-r²SCAN": 0.88, "r²SCAN": 0.63}, "growth_of_its_distance_from_the_valence_band_meV_per_GPa": {"HSE06": -8, "DD-r²SCAN": -8, "r²SCAN": -9}, "growth_of_its_distance_from_the_conduction_band_meV_per_GPa": {"HSE06": -10, "DD-r²SCAN": -9, "r²SCAN": -8}}], "agreement_of_the_methods": "Each of the defect's volumes and slopes has 3 methods. Of the 17 that aren't close to zero, they agree on every sign, and their range is a median 4% of the largest size. They agree on the order of the charges' volumes.", "series_in_HSE06": {"hydrostatic_pressure": {"volume_change_%": [-1.5, 0.0, 1.5], "pressure_GPa": [1.52, 0.0, -1.42], "band_gap_eV": [1.109, 1.136, 1.162], "charge_+2": {"change_in_formation_energy_meV": [105, 0, -104], "the_same_at_the_conduction_band_meV": [51, 0, -52], "mean_distance_from_Sn_to_its_3_nearest_Si_Å": [2.52, 2.531, 2.541], "mean_distance_from_S_to_its_3_nearest_Si_Å": [2.362, 2.377, 2.393]}, "charge_+1": {"change_in_formation_energy_meV": [100, 0, -100], "the_same_at_the_conduction_band_meV": [73, 0, -74], "mean_distance_from_S_to_its_3_nearest_Si_Å": [2.391, 2.408, 2.424], "mean_distance_from_Sn_to_its_3_nearest_Si_Å": [2.516, 2.527, 2.537]}, "charge_0": {"change_in_formation_energy_meV": [86, 0, -88], "mean_distance_from_S_to_its_3_nearest_Si_Å": [2.412, 2.429, 2.447], "mean_distance_from_Sn_to_its_3_nearest_Si_Å": [2.511, 2.521, 2.532]}, "(+2/+1)_above_the_valence_band_eV": [0.589, 0.594, 0.599], "(+1/0)_above_the_valence_band_eV": [0.93, 0.943, 0.955]}, "biaxial_strain_on_(0 0 1)_unless_another_is_named": {"strain_%": [-2.0, -1.0, 0.0, 1.0, 2.0], "stress_GPa": [-3.92, -1.9, 0.0, 1.8, 3.49], "volume_change_per_unit_strain": 1.26, "band_gap_eV": [0.89, 1.015, 1.136, 0.965, 0.799], "rise_of_the_valence_top_beyond_its_mean_slope_meV": [97, 46, 0, 86, 169], "what_spin–orbit_coupling_would_add_to_that_rise_meV": [0, 0, 0, -14, -16], "charge_+2": {"change_in_formation_energy_meV": [353, 176, 0, 80, 148], "the_same_at_the_conduction_band_meV": [-139, -66, 0, -262, -526], "mean_distance_from_Sn_to_its_3_nearest_Si_Å": [2.513, 2.522, 2.531, 2.54, 2.549], "mean_distance_from_S_to_its_3_nearest_Si_Å": [2.352, 2.365, 2.377, 2.39, 2.403]}, "charge_+1": {"change_in_formation_energy_meV": [219, 118, 0, -9, -41], "the_same_at_the_conduction_band_meV": [-27, -3, 0, -180, -378], "mean_distance_from_S_to_its_3_nearest_Si_Å": [2.38, 2.394, 2.408, 2.421, 2.434], "mean_distance_from_Sn_to_its_3_nearest_Si_Å": [2.51, 2.518, 2.527, 2.536, 2.547]}, "charge_0": {"change_in_formation_energy_meV": [65, 52, 0, -94, -227], "mean_distance_from_S_to_its_3_nearest_Si_Å": [2.397, 2.414, 2.429, 2.441, 2.45], "mean_distance_from_Sn_to_its_3_nearest_Si_Å": [2.506, 2.513, 2.521, 2.531, 2.542]}, "(+2/+1)_above_the_valence_band_eV": [0.46, 0.537, 0.594, 0.505, 0.405], "(+1/0)_above_the_valence_band_eV": [0.789, 0.877, 0.943, 0.858, 0.757]}, "uniaxial_stress_along_[1 1 0]_unless_another_is_named": {"strain_%": [-1.0, 0.0, 1.0], "stress_GPa": [-1.76, 0.0, 1.7], "volume_change_per_unit_strain": 0.59, "band_gap_eV": [1.027, 1.136, 1.048], "rise_of_the_valence_top_beyond_its_mean_slope_meV": [74, 0, 40], "what_spin–orbit_coupling_would_add_to_that_rise_meV": [-13, 0, -5], "charge_+2": {"direction": ["[1 -1 0]", null, "[1 1 0]"], "change_in_formation_energy_meV": [186, 0, 35], "the_same_at_the_conduction_band_meV": [-32, 0, -141], "mean_distance_from_Sn_to_its_3_nearest_Si_Å": [2.528, 2.531, 2.537], "mean_distance_from_S_to_its_3_nearest_Si_Å": [2.375, 2.377, 2.387]}, "charge_+1": {"direction": ["[1 1 0]", null, "[1 -1 0]"], "change_in_formation_energy_meV": [99, 0, -21], "the_same_at_the_conduction_band_meV": [-10, 0, -109], "mean_distance_from_S_to_its_3_nearest_Si_Å": [2.407, 2.408, 2.421], "mean_distance_from_Sn_to_its_3_nearest_Si_Å": [2.525, 2.527, 2.534]}, "charge_0": {"direction": ["[1 1 0]", null, "[1 -1 0]"], "change_in_formation_energy_meV": [11, 0, -70], "mean_distance_from_S_to_its_3_nearest_Si_Å": [2.429, 2.429, 2.442], "mean_distance_from_Sn_to_its_3_nearest_Si_Å": [2.52, 2.521, 2.53]}, "(+2/+1)_above_the_valence_band_eV": [0.508, 0.594, 0.539], "(+1/0)_above_the_valence_band_eV": [0.855, 0.943, 0.894]}}, "run_times": ["HSE06 relaxation and search for lower states of the perfect supercell, in the DFT code (256 atoms): 30 s on one H200.", "HSE06 relaxation and search for lower states, in the DFT code, 3 runs (256 atoms): 38 to 51 s each on one H100.", "HSE06 relaxations and searches for lower states under strain of the perfect supercell, in the DFT code, 2 runs (256 atoms): 59 to 105 s each on one H100.", "HSE06 relaxations and searches for lower states under strain of the perfect supercell, in the DFT code, 2 runs (256 atoms): 61 to 65 s each on one H200.", "HSE06 relaxations and searches for lower states under strain, in the DFT code, 3 runs (256 atoms): 248 to 294 s each on one H100.", "DD-r²SCAN relaxation and search for lower states of the perfect supercell, in the DFT code (256 atoms): 47 s on one H200.", "DD-r²SCAN relaxation and search for lower states, in the DFT code, 3 runs (256 atoms): 50 to 91 s each on one H100.", "r²SCAN relaxation and search for lower states of the perfect supercell, in the DFT code (256 atoms): 158 s on 16 vCPUs (AMD EPYC).", "r²SCAN relaxation and search for lower states, in the DFT code, 3 runs (256 atoms): 248 to 792 s each on 16 vCPUs (AMD EPYC 9755, Intel Xeon 6975P-C, Intel Xeon Platinum 8488C)."]}